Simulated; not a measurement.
{"property": "how strain changes a point defect's energies", "host": "wurtzite AlN", "formula": "AlN", "defect": "Cr on a site of Al", "symbol": "Cr_Al", "method": "Plane-wave PAW DFT, in a supercell of 300 sites with one k-point at Γ, Gaussian smearing of 0.01 eV and no symmetry, at 0 K and without vibrations, dispersion or spin–orbit coupling. Each charge starts from its own lowest site, structure and spin, which a search of many sites, rebonded shapes and random moves had found in r²SCAN and HSE06, without strain. HSE06 relaxed the atoms to 0.005 eV/Å without strain, and to 0.01 at each strain of the series. DD-r²SCAN and r²SCAN each moved the atoms again, without strain. Each method has its own lattice and elastic constants, and its cutoff's middle is 510 eV in HSE06, 570 eV in DD-r²SCAN and 570 eV in r²SCAN. DD-r²SCAN is a dielectric-dependent global hybrid on r²SCAN, whose 23.6% of exact exchange is the inverse of r²SCAN's optical permittivity. G₀W₀ gives only the slope of the host's gap, on r²SCAN's orbitals and lattice and among 6×6×2 k-points, and warned that its gap or screening isn't converged. Each relaxed cell was searched for lower electronic states, with an open shell's net spin held. A strained one starts from the unstrained structure and magnetic order, so another form may come lower under strain. Dipoles come from the stress less the perfect supercell's, averaged over the defect's own symmetry. Charged formation energies have Kumagai and Oba's correction, with r²SCAN's static permittivity and its slope in the strain. Their dipoles take the band edge's own slope, in place of the program's estimated offset.", "known_error": "Against measurements, and as a share of their mean size, HSE06 missed the volumes of 12 dopants in Si, Ge, GaAs and diamond by 20% on average, the pressure shifts of 16 levels in Si, Ge, GaAs and InP by 19%, and the traceless dipoles of 6 defects in Si and diamond by 26%, with every clear sign right. Most of those levels' shifts are largely the band's own. No other host was checked, and so no oxide or nitride.", "definitions": "Strain and stress are positive in tension. The conventional cell's a lies along x and its b in the plane of x and y, and tensors are listed as xx, yy, zz, yz, xz and xy. The elastic dipole is minus the formation energy's slope in the strain, with the atoms' chemical potentials fixed. The relaxation volume is that energy's slope in the pressure, where 1 Å³ is 6.24 meV/GPa. It's the crystal's change of volume at a fixed number of sites. An atom's listed neighbours are only its nearest, and may leave out bonds that are over about a tenth longer. A charged defect's values depend on where its electrons go, and have the Fermi level tied to the valence band's top unless they name the conduction band. Where a strain splits either edge, dipoles and slopes take its mean, while the series takes the highest valence state and the lowest conduction one. Under biaxial strain the crystal is a film on the named plane with a free face, and under uniaxial stress a bar along the named direction with free sides, both by linear elasticity. Slopes are for the printed orientation under each equivalent plane or direction. The series takes at each sign the one that lowers the energy most, as if the defect could turn. Each charge is oriented and turned by itself, so the difference of two charges' printed slopes needn't be a level's. The values hold only for the printed form and its copies under the host's symmetry. Any form on an unlike site or along an unlike bond (basal instead of along c, or the reverse) wasn't strained, though it can lie close in energy and have slopes of the other sign.", "notes": ["By the search it can also take the charge -2 and +2, at which it wasn't strained."], "host_crystal": {"space_group": "P6_3mc", "a_b_c_Å": {"HSE06": [3.105, 3.105, 4.968], "DD-r²SCAN": [3.094, 3.094, 4.951], "r²SCAN": [3.107, 3.107, 4.979]}, "volume_per_atom_Å3": {"HSE06": 10.37, "DD-r²SCAN": 10.26, "r²SCAN": 10.41}, "bulk_modulus_GPa": {"HSE06": 212, "DD-r²SCAN": 220, "r²SCAN": 210}, "elastic_constants_in_HSE06_GPa": {"C11": 406, "C12": 140, "C13": 110, "C33": 381, "C44": 123, "C66": 133}, "band_gap_eV": {"HSE06": 5.62, "DD-r²SCAN": 6.79, "r²SCAN": 4.91}, "gap_under_pressure_meV_per_GPa": {"HSE06": 43.7, "DD-r²SCAN": 43.8, "r²SCAN": 42.1, "G₀W₀": 47.5}, "dipole_to_add_per_unit_charge_for_the_conduction_band_in_HSE06_eV": [12.2, 12.2, 4.4, 0.0, 0.0, 0.0]}, "states": [{"charge": 1, "net_spin_μB": 2, "structure_in_HSE06": {"point_group_within_0.04_Å": "3m", "in_words": "One Cr has 4 N at 1.86 to 1.88 Å, and lies on a site of Al, which in the perfect crystal has 4 neighbours at a mean 1.89 Å. The largest moments, in μB, are 1.89 on Cr.", "nearest_atoms_Å": ["Cr 0.00 0.00 0.00", "N 1.54 -0.89 -0.55", "N 0.00 1.78 -0.55", "N -1.54 -0.89 -0.55", "N 0.00 0.00 1.88"]}, "Bader_charges_and_volumes_in_HSE06": "Cr +1.80 e and 8.1 Å³; the perfect host's Al +2.48 e and 3.7 Å³; the perfect host's N -2.48 e and 17.0 Å³", "elastic_dipole_eV": {"HSE06": [-2.0, -2.0, 5.6, 0.0, 0.0, 0.0], "DD-r²SCAN": [-2.0, -2.0, 5.8, 0.0, 0.0, 0.0], "r²SCAN": [-1.7, -1.7, 6.0, 0.0, 0.0, 0.0]}, "relaxation_volume_Å3": {"HSE06": 0.6, "DD-r²SCAN": 0.7, "r²SCAN": 0.9}, "relaxation_volume_with_the_Fermi_level_at_the_conduction_band_Å3": {"HSE06": 7.6, "DD-r²SCAN": 7.7, "r²SCAN": 7.7}, "slopes_of_the_formation_energy": {"meV_per_%_of_biaxial_strain": {"(0 0 1)": {"HSE06": 73, "DD-r²SCAN": 72, "r²SCAN": 67}}, "meV_per_%_of_strain_under_uniaxial_stress": {"[1 0 0], [1 1 0], [0 1 0]": {"HSE06": 26, "DD-r²SCAN": 26, "r²SCAN": 24}}}}, {"charge": 0, "net_spin_μB": 3, "structure_in_HSE06": {"point_group_within_0.04_Å": "m", "in_words": "One Cr has 4 N at 1.95 to 1.97 Å, and lies on a site of Al, which in the perfect crystal has 4 neighbours at a mean 1.89 Å. The largest moments, in μB, are 2.66 on Cr.", "nearest_atoms_Å": ["Cr 0.00 0.00 0.00", "N 1.62 -0.94 -0.54", "N 0.01 -0.01 1.97", "N 0.05 1.89 -0.53", "N -1.61 -0.99 -0.53"]}, "Bader_charges_and_volumes_in_HSE06": "Cr +1.64 e and 9.1 Å³", "elastic_dipole_eV": {"HSE06": [4.3, 6.5, 0.8, 0.2, -0.3, 1.9], "DD-r²SCAN": [4.9, 7.1, 0.8, 0.1, -0.2, 1.9], "r²SCAN": [4.3, 6.4, 0.7, 0.1, -0.2, 1.9]}, "relaxation_volume_Å3": {"HSE06": 2.8, "DD-r²SCAN": 2.9, "r²SCAN": 2.7}, "slopes_of_the_formation_energy": {"meV_per_%_of_biaxial_strain": {"(0 0 1)": {"HSE06": -104, "DD-r²SCAN": -116, "r²SCAN": -103}}, "meV_per_%_of_strain_under_uniaxial_stress": {"[1 0 0], [0 1 0]": {"HSE06": -23, "DD-r²SCAN": -27, "r²SCAN": -23}, "[1 1 0]": {"HSE06": -65, "DD-r²SCAN": -70, "r²SCAN": -65}}}}, {"charge": -1, "net_spin_μB": 4, "structure_in_HSE06": {"point_group_within_0.04_Å": "3m", "in_words": "One Cr has 4 N at 2.02 to 2.07 Å, and lies on a site of Al, which in the perfect crystal has 4 neighbours at a mean 1.89 Å. The largest moments, in μB, are 3.40 on Cr.", "nearest_atoms_Å": ["Cr 0.00 0.00 0.00", "N 0.00 0.00 2.02", "N 1.71 -0.99 -0.62", "N -1.71 -0.99 -0.62", "N 0.00 1.97 -0.62"]}, "Bader_charges_and_volumes_in_HSE06": "Cr +1.32 e and 10.8 Å³", "elastic_dipole_eV": {"HSE06": [12.9, 12.9, -0.4, 0.0, 0.0, 0.0], "DD-r²SCAN": [13.8, 13.8, -0.1, 0.0, 0.0, 0.0], "r²SCAN": [12.3, 12.3, -1.0, 0.0, 0.0, 0.0]}, "relaxation_volume_Å3": {"HSE06": 6.0, "DD-r²SCAN": 6.2, "r²SCAN": 5.6}, "relaxation_volume_with_the_Fermi_level_at_the_conduction_band_Å3": {"HSE06": -1.0, "DD-r²SCAN": -0.8, "r²SCAN": -1.2}, "slopes_of_the_formation_energy": {"meV_per_%_of_biaxial_strain": {"(0 0 1)": {"HSE06": -260, "DD-r²SCAN": -277, "r²SCAN": -251}}, "meV_per_%_of_strain_under_uniaxial_stress": {"[1 0 0], [1 1 0], [0 1 0]": {"HSE06": -92, "DD-r²SCAN": -98, "r²SCAN": -90}}}}], "levels": [{"transition": "(+1/0)", "above_the_valence_band_eV": {"HSE06": 2.49, "DD-r²SCAN": 2.8, "r²SCAN": 2.24}, "growth_of_its_distance_from_the_valence_band_meV_per_GPa": {"HSE06": 13, "DD-r²SCAN": 14, "r²SCAN": 11}, "growth_of_its_distance_from_the_conduction_band_meV_per_GPa": {"HSE06": 30, "DD-r²SCAN": 30, "r²SCAN": 31}}, {"transition": "(0/-1)", "above_the_valence_band_eV": {"HSE06": 3.61, "DD-r²SCAN": 4.12, "r²SCAN": 3.29}, "growth_of_its_distance_from_the_valence_band_meV_per_GPa": {"HSE06": 20, "DD-r²SCAN": 21, "r²SCAN": 18}, "growth_of_its_distance_from_the_conduction_band_meV_per_GPa": {"HSE06": 24, "DD-r²SCAN": 23, "r²SCAN": 24}}], "agreement_of_the_methods": "Each of the defect's volumes and slopes has 3 methods. Of the 16 that aren't close to zero, they agree on every sign, and their range is a median 9% of the largest size. They agree on the order of the charges' volumes.", "series_in_HSE06": {"hydrostatic_pressure": {"volume_change_%": [-1.5, 0.0, 1.5], "pressure_GPa": [3.27, 0.0, -3.08], "band_gap_eV": [5.761, 5.623, 5.485], "charge_+1": {"change_in_formation_energy_meV": [14, 0, -12], "the_same_at_the_conduction_band_meV": [152, 0, -149], "mean_distance_from_Cr_to_its_4_nearest_N_Å": [1.858, 1.865, 1.872]}, "charge_0": {"change_in_formation_energy_meV": [56, 0, -54], "mean_distance_from_Cr_to_its_4_nearest_N_Å": [1.952, 1.961, 1.97]}, "charge_-1": {"change_in_formation_energy_meV": [117, 0, -117], "mean_distance_from_Cr_to_its_4_nearest_N_Å": [2.047, 2.058, 2.07]}, "(+1/0)_above_the_valence_band_eV": [2.529, 2.487, 2.445], "(0/-1)_above_the_valence_band_eV": [3.668, 3.606, 3.543]}, "biaxial_strain_on_(0 0 1)": {"strain_%": [-2.0, -1.0, 0.0, 1.0, 2.0], "stress_GPa": [-10.51, -5.05, 0.0, 4.65, 8.92], "volume_change_per_unit_strain": 1.42, "band_gap_eV": [6.014, 5.84, 5.623, 5.405, 5.189], "rise_of_the_valence_top_beyond_its_mean_slope_meV": [28, -2, 0, -4, -15], "charge_+1": {"change_in_formation_energy_meV": [-128, -78, 0, 66, 122], "the_same_at_the_conduction_band_meV": [263, 140, 0, -151, -312], "mean_distance_from_Cr_to_its_4_nearest_N_Å": [1.85, 1.857, 1.865, 1.873, 1.881]}, "charge_0": {"change_in_formation_energy_meV": [194, 101, 0, -106, -217], "mean_distance_from_Cr_to_its_4_nearest_N_Å": [1.94, 1.95, 1.961, 1.972, 1.984]}, "charge_-1": {"change_in_formation_energy_meV": [464, 255, 0, -262, -527], "mean_distance_from_Cr_to_its_4_nearest_N_Å": [2.032, 2.045, 2.058, 2.073, 2.088]}, "(+1/0)_above_the_valence_band_eV": [2.81, 2.666, 2.487, 2.314, 2.148], "(0/-1)_above_the_valence_band_eV": [3.876, 3.761, 3.606, 3.451, 3.297]}, "uniaxial_stress_along_[1 0 0]_unless_another_is_named": {"strain_%": [-1.0, 0.0, 1.0], "stress_GPa": [-3.53, 0.0, 3.35], "volume_change_per_unit_strain": 0.51, "band_gap_eV": [5.698, 5.623, 5.544], "charge_+1": {"change_in_formation_energy_meV": [-27, 0, 24], "the_same_at_the_conduction_band_meV": [48, 0, -54], "mean_distance_from_Cr_to_its_4_nearest_N_Å": [1.862, 1.865, 1.868]}, "charge_0": {"direction": ["[1 0 0]", null, "[1 1 0]"], "change_in_formation_energy_meV": [12, 0, -66], "mean_distance_from_Cr_to_its_4_nearest_N_Å": [1.957, 1.961, 1.965]}, "charge_-1": {"change_in_formation_energy_meV": [88, 0, -96], "mean_distance_from_Cr_to_its_4_nearest_N_Å": [2.054, 2.058, 2.064]}, "(+1/0)_above_the_valence_band_eV": [2.526, 2.487, 2.397], "(0/-1)_above_the_valence_band_eV": [3.682, 3.606, 3.576]}}, "run_times": ["HSE06 relaxation and search for lower states of the perfect supercell, in the DFT code (300 atoms): 30 s on one H100.", "HSE06 relaxation and search for lower states, in the DFT code, 3 runs (300 atoms): 30 to 59 s each on one H200.", "HSE06 relaxations and searches for lower states under strain of the perfect supercell, in the DFT code, 4 runs (300 atoms): 50 to 97 s each on one H200.", "HSE06 relaxations and searches for lower states under strain, in the DFT code, 3 runs (300 atoms): 174 to 397 s each on one H200.", "DD-r²SCAN relaxation and search for lower states of the perfect supercell, in the DFT code (300 atoms): 43 s on one H200.", "DD-r²SCAN relaxation and search for lower states, in the DFT code, 3 runs (300 atoms): 42 to 85 s each on one H200.", "r²SCAN relaxation and search for lower states of the perfect supercell, in the DFT code (300 atoms): 66 s on 16 vCPUs (AMD EPYC).", "r²SCAN relaxation and search for lower states, in the DFT code, 3 runs (300 atoms): 198 to 396 s each on 16 vCPUs (AMD EPYC, Intel Xeon)."]}